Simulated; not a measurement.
{"formula": "Ba(PF6)2", "space_group": "P1", "property": "orbital make-up of the electronic states", "method": {"name": "r²SCAN+rVV10, with Löwdin's projections of the states", "program": "our DFT code", "known_error": "In our tests on 61 crystals, our DFT code and VASP agreed within 0.05 eV on a centre and 1 point on a share nine times in ten, but another choice of orbitals often changes a share by 10 to 60% of itself, and typically moves a centre by 0.1 eV, or by 0.3 for an early metal's d and 0.7 for a metal's p."}, "notes": ["Our DFT code projects the states on free atoms' orbitals, made orthogonal by Löwdin's method, and our own script averages over energy, so counts and shares are approximate.", "A shell's centre is the mean energy of the middle 80% of its filled states, over all its element's atoms, and its marks are the means around their 10% and 90% points. Its count includes its share of the bonds, so a formally empty shell has one too.", "What a shell has below the lowest energy that is counted, as in the 2s bands of N, O and F, is left out, so its count can be short.", "Energies are from the valence-band top, and states are counted down to −12 eV, or −17 for Ba 5p. A shell may have gaps between its marks, so its centre is a mean and needn't be a level. Weight in a distant band can pull a mark far out, and the centre too.", "The shares of the highest filled and the lowest empty state are means over any states that are degenerate with them. Those within 0.3 eV can differ, since a flatter band nearby can outweigh that state.", "The empty d shell of Ba is projected on for the shares, and not for the counts.", "The d shell of Ba is wide enough to take in part of the neighbours' states, so its weight in the filled states can be too high.", "These states are calculated without spin–orbit coupling, which would split Ba 5p.", "The remaining notes are on the crystal's structure and ground state.", "The gap of a halide in r²SCAN+rVV10 is typically 25 to 35% too narrow, by our tests."], "caution": "Some of these results are doubtful; see the notes after them.", "values": {"filled_shells": {"Ba 5p": {"electrons_per_atom": 6.0, "centre_eV": -8.73, "lower_mark_eV": -9.0, "upper_mark_eV": -6.8}, "P 3p": {"electrons_per_atom": 0.8, "centre_eV": -5.23, "lower_mark_eV": -5.4, "upper_mark_eV": -4.7}, "F 2p": {"electrons_per_atom": 5.6, "centre_eV": -2.18, "lower_mark_eV": -5.5, "upper_mark_eV": -0.2}}, "shares_within_0.3_eV_of_the_valence_band_top_percent": {"F 2p": 99}, "shares_within_0.3_eV_of_the_conduction_band_bottom_percent": {"F 2p": 13, "Ba 5d": 12, "P 3p": 1, "the rest": 73}, "shares_of_the_highest_filled_state_percent": {"F 2p": 100}, "shares_of_the_lowest_empty_state_percent": {"F 2p": 12, "Ba 5d": 8, "the rest": 79}}, "structure": {"cell": {"a": 4.882, "b": 5.206, "c": 9.242, "alpha": 76, "beta": 74.51, "gamma": 62.12}, "sites": [["Ba", "1a", 0, 0, 0], ["P", "1a", 0.4974, 0.545, 0.2657], ["P", "1a", 0.8795, 0.6899, 0.7357], ["F", "1a", 0.0377, 0.5253, 0.8971], ["F", "1a", 0.0714, 0.8837, 0.7053], ["F", "1a", 0.1601, 0.4382, 0.6507], ["F", "1a", 0.1211, 0.73, 0.2947], ["F", "1a", 0.4594, 0.4692, 0.1036], ["F", "1a", 0.4799, 0.2525, 0.3504], ["F", "1a", 0.5154, 0.848, 0.1559], ["F", "1a", 0.539, 0.6333, 0.4045], ["F", "1a", 0.5938, 0.9377, 0.8456], ["F", "1a", 0.6796, 0.4954, 0.7939], ["F", "1a", 0.7134, 0.8556, 0.5973], ["F", "1a", 0.8758, 0.3745, 0.2088]], "relaxed_in": "r²SCAN+rVV10", "starting_structure": "a guess, made by putting other elements into another crystal's structure, and relaxing or resizing it with learned potentials"}, "ground_state": {"method": "r²SCAN+rVV10", "program": "our DFT code", "energy_above_hull_meV_per_atom": 0, "magnetic_order": "none"}, "notes_on_the_results": {"notes": ["The highest energy at which Ba 5p holds most of the states is −8.64 eV, and the next band begins 0.15 eV above that.", "The rest of the states lies in shells that aren't named, such as most elements' outer s, or in no orbital, as between the atoms. At the conduction-band bottom it is so large that the named shells are a poor description. Most metals' empty p shells aren't projected on, so their neighbours' counts and shares take in part of that weight.", "The remaining notes are on the crystal's structure and ground state.", "Learned potentials relaxed some other structures of this formula and put them higher, and DFT didn't calculate them, so one may still be lower."]}, "run_times": {"this_property": ["Our DFT code, r²SCAN+rVV10 single point with density of states, 2 runs (15 atoms, 108 k-points, 1,176-point k-mesh for the density of states): 95 to 97 s each on 16 vCPUs (AMD EPYC).", "Of these, the runs added for the analysis of the shells (methods run: r²SCAN+rVV10) used 25 vCPU-minutes.", "Of these, the runs added for the analysis of the band edges (methods run: r²SCAN+rVV10) used 26 vCPU-minutes.", "A calculation may also rest on runs that weren't added for it."]}}